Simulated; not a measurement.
{"reaction": "NbBr5 + SiHCl3 → Nb(SiCl3)Br4 + HBr", "what": "Silylation in the gas: the SiCl3 of SiHCl3 takes the place of Br on Nb, and that leaves with its H.", "about": "One reaction of two uncharged molecules in the gas. The first is a precursor for atomic layer or chemical vapour deposition, a fragment of one or the product of its earlier exchanges, and the other a co-reactant, etchant, by-product or radical that it may meet. Such reactions run where doses overlap, and are only analogues of those on a surface. The reaction was listed by rule, so the same pair may react faster in another way, and its molecules may never have been made. Each is taken as a monomer, though some, such as BH3 and many of Al's, dimerise. Formulas show which atoms are joined, and no multiple bonds.", "method": {"program": "PySCF 2.15.1, in Gaussian basis sets with density fitting. Elements beyond Kr have scalar-relativistic core potentials, and lighter ones no relativity.", "search": "The learned potential OrbMol-v2 searched each molecule's shapes, conformers and spins. It sought the path from random guesses with the bonds half made, and by drawing the free molecules together, and followed each saddle down on both sides. Isomers of one complex are taken to interconvert freely.", "structures": "The lowest few forms of each molecule and the lowest path's saddles were relaxed in ωB97X-D3(BJ), in def2-TZVP with def2-SVP on C and H. So were that path's intermediates, and the reactants' complex and the deepest one where the potential binds them by over 34 kJ/mol, in one whole spin. That functional also gave the harmonic vibrations (by finite differences), the dipoles, the Mayer bond orders and the Hirshfeld charges, whose free atoms are spherical, spin-restricted Hartree–Fock ones.", "energies": "Single points on those structures in def2-TZVPD, with no counterpoise correction. ωB97M-V is the main method, and each molecule has the spin that is lowest in it. Open shells are unrestricted, and so is a singlet saddle, pair's complex or molecule with a partly filled d shell, where ωB97X-D3(BJ) finds that lower. Those states were tested for stability only in that functional, from which the others start. The d⁰ molecules of Cr, Ru and Os were tested too, unless a doubt says otherwise, but are taken as open shells only where all four functionals prefer that by 8 kJ/mol or more, since exact exchange favours it. Other singlet molecules are restricted and untested. r²SCAN has no exact exchange, and usually puts barriers too low. Spin–orbit coupling is left out, but for the levels of free O, OH and halogen atoms, which are from separate first-order PBE0 runs in our DFT code.", "thermal_terms": "Ideal gases at 1 bar, of rigid rotors with unscaled harmonic vibrations, each in one conformer. The entropy of modes under about 100 cm⁻¹ is damped by Grimme's formula. All the methods share these terms.", "rates": "Transition-state theory from the free reactants over each saddle, with Eckart's tunnelling. That is in series with their meeting, as hard spheres 5 Å across, and with the products' parting, by detailed balance with such a meeting (or for a single product, with its falling apart at kT/h). They're forward rates, in the limit of high pressure, with any complex in a steady state. An error of 10 kJ/mol changes one eightfold at 300 °C. The shared entropies' error can be tenfold too, and isn't in the spread."}, "known_errors": ["Against measurements on small molecules, ωB97M-V missed three of our five marks. Its reaction enthalpies are off by 7 kJ/mol on average (8%) in 27 cases with no transition metal, which passed, and by 20 (24%) in 14 with one, which missed. Its 16 rates of abstraction are off threefold on average, which passed. Its 12 other rates are off twentyfold, and their changes between like cases by 106%, which missed. The worst are its only two of transition metals: Ti(NMe2)4 with NH3 is ten million times too slow, for no known reason, and Fe(CO)4 with H2, which changes spin, 20,000 times too fast. Its 20 activation energies are off by 7 kJ/mol (42%), which missed. In that order CCSD(T), which lacks that Ti case, is off by 6%, 16%, elevenfold, eightfold and 21%. Four more cases have no calculated rate. Nearly all the rates are of silanes and germanes, and none is of Mo, W, Ru, Rh or Ir, nor of an exchange between centres, a silylation, an addition to an oxo or a transfer of O.", "In 47 random cases with a rate, most of them small, a separate search from other random starts gave one over ten times higher in 1 (2%), by 300,000 times, and over ten times lower in 2.", "DFT refines only the potential's lowest saddle for a stage, unless that fails. "], "molecules": {"NbBr5": {"spin": "singlet", "reacting_bonds": ["Nb–Br 2.45 Å, order 1.16"], "charges_e": ["Nb +0.61"], "dipole_D": 0.01, "symmetry_number": 6}, "SiHCl3": {"spin": "singlet", "reacting_bonds": ["H–Si 1.47 Å, order 0.94"], "dipole_D": 0.83, "symmetry_number": 3}, "Nb(SiCl3)Br4": {"spin": "singlet", "reacting_bonds": ["Nb–Si 2.57 Å, order 0.92"], "charges_e": ["Nb +0.51"], "dipole_D": 0.8, "symmetry_number": 1}, "HBr": {"spin": "singlet", "reacting_bonds": ["H–Br 1.42 Å, order 0.99"], "dipole_D": 0.95, "symmetry_number": 1}}, "reaction_enthalpy_at_298_K_kJ_mol": {"ωB97M-V": 85.8, "PW6B95-D3(BJ)": 86.3, "PBE0-D3(BJ)": 87.3, "r²SCAN-D4": 105.8, "range": "20.0 kJ/mol, 22% of their mean size", "signs": "agree"}, "of_which_zero_point_kJ_mol": -6.5, "reaction_entropy_at_298_K_J_mol_K": -18.9, "ωB97M-V_reaction_free_energy_at_1_bar_kJ_mol": {"100 °C": 93.5, "200 °C": 96.3, "300 °C": 99.0, "400 °C": 101.7}, "paths": [{"whole_spin": "singlet", "tries": 192, "path": "The lowest found. A lower one may exist.", "stages": [{"saddle_between": "the reactants' complex and the products' complex, by descents in DFT", "imaginary_mode_cm-1": "118i", "enthalpy_over_the_free_reactants_at_298_K_kJ_mol": {"ωB97M-V": 120.9, "PW6B95-D3(BJ)": 103.3, "PBE0-D3(BJ)": 100.6, "r²SCAN-D4": 116.6, "range": "20.3 kJ/mol, 18% of their mean size", "signs": "agree"}, "of_which_zero_point_kJ_mol": -4.7, "entropy_at_298_K_J_mol_K": -184.5, "parting": ["Nb–Br 2.98 Å, order 0.50", "H–Si 1.87 Å, order 0.18"], "forming": ["Nb–Si 2.72 Å, order 0.72", "H–Br 1.56 Å, order 0.57"], "other_bonds_between_the_two": ["Nb–Cl 3.09 Å, order 0.23"], "charge_on_the_first_reactants_atoms_e": 0.01, "structure_Å": "Nb 0.00 0.00 0.00; Br 0.75 2.31 -0.13; Br -0.05 -2.34 -0.66; Br -2.30 0.33 0.61; Br 0.70 -0.38 2.27; Br -1.37 0.53 -2.60; Cl 2.08 -1.63 -3.25; Si 1.91 -0.11 -1.93; H 0.08 0.23 -2.14; Cl 3.04 -0.49 -0.26; Cl 2.62 1.52 -2.90"}]}], "rates": {"°C": [100, 200, 300, 400], "log10_rate_constant_cm3_per_molecule_and_s": {"ωB97M-V": [-33.1, -29.5, -27.0, -25.3], "PW6B95-D3(BJ)": [-30.6, -27.5, -25.4, -24.0], "PBE0-D3(BJ)": [-30.3, -27.2, -25.2, -23.8], "r²SCAN-D4": [-32.5, -29.0, -26.7, -25.0], "range": [2.8, 2.3, 1.8, 1.5]}, "ωB97M-V_log10_chance_per_collision": [-23.4, -19.8, -17.5, -15.8], "ωB97M-V_limited_at_300_°C_by": "a saddle", "ωB97M-V_tunnelling_factor_at_the_highest_saddle": [1.0, 1.0, 1.0, 1.0]}, "notes_on_the_results": {"doubts": ["In the product an atom bridges the metal and a Si (Si–Cl 2.08 Å, order 1.04), which its formula doesn't show."]}, "run_times": ["search over shapes, conformers and spins, with the learned potential OrbMol-v2, 4 runs (2 to 9 atoms): 14 to 23 s each on 4 vCPUs (AMD EPYC, Intel Xeon).", "ωB97X-D3(BJ) relaxations and vibrations, and single points in four functionals, in PySCF, 2 runs (5 to 6 atoms): 83 to 955 s each on 8 vCPUs (AMD EPYC, Intel Xeon).", "ωB97X-D3(BJ) relaxations and vibrations, and single points in four functionals, in PySCF (9 atoms): 4,119 s on 16 vCPUs (Intel Xeon).", "ωB97X-D3(BJ) relaxations and vibrations, and single points in four functionals, in PySCF (2 atoms): 10 s on 4 vCPUs (AMD EPYC).", "search for a reaction's path, with the learned potential OrbMol-v2, 2 runs (11 atoms): 231 to 423 s each on 16 vCPUs (AMD EPYC).", "ωB97X-D3(BJ) saddle search and vibrations, and single points in four functionals, in PySCF (11 atoms): 6,572 s on 32 vCPUs (AMD EPYC)."]}